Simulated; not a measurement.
{"film": "amorphous InGaZnO₄ (cooled at 270 K/ps)", "defect": "an added O₂ molecule", "series": "O₂ molecules in amorphous InGaZnO₄ (cooled at 270 K/ps), from site to site", "method": "Plane-wave PAW DFT in our DFT code, at the one k-point (¼, ¼, ¼) and at the film's own fixed lattice. r²SCAN found the structures, with the middle of a smooth cutoff at 330 eV in the searches and then at 540 eV. HSE06, DD-PBE0 and HISS are single points at those structures, at 510 eV. DD-PBE0 has 1/ε∞ = 0.279 of exact exchange, by the film's calculated ε∞, and HISS is a double range-separated hybrid. An even number of electrons was relaxed without spin, and then tested for a lower magnetic state in r²SCAN, but not in the hybrids. \"HSE06, relaxed\" is no single point, but has each structure converged again in HSE06. At each charge DFT relaxed starting structures about the site. Where a first round of those gave a form of the wanted sort, with an even number of electrons, a learned potential proposed more. The lowest form of that sort was taken, which needn't be the lowest in the cell. Where hops were searched, it then settled, step by step, into any lower minimum that it reaches with its charge kept, either over less than 0.2 eV or, if that minimum is no hop away, by a way no higher than its lowest hop. The film wasn't annealed about it. The two added O stay bonded: as a molecule at 0, a superoxide at −1 and a peroxide at −2. Unlike other even forms, the molecule was relaxed with spin, as a triplet, and has to keep at least 1.4 of its spin of 2 on its own atoms. Two separate added O may lie lower, and so may the charge −4, as two oxide ions. The first starts lay within about 3.5 Å of the chosen O, and were followed wherever they relaxed to. No dispersion correction was added, which would lower a molecule's energy in the film. Its turning and rattling are treated as harmonic vibrations, which is crude in a wide void. A hop moves the defect by over 1.5 Å, or changes which anions are bonded to each other. It keeps its charge all the way, and in r²SCAN has a barrier back of at least 0.15 eV. Ways on which the charge leaves for a band weren't aimed at, and don't count. A hop may only cross the void that it's in, and leaving that can take several times as much, so the lowest doesn't show how mobile it is. It starts beside its cell's widest void, so the barriers to leaving that are probably higher than those between narrower places. Only the triplet's moves to other voids were aimed at, and at most sites only to those in which the molecule has at least 1.6 of its spin. That shuts out narrow voids, and any where it shares its spin with the film's O. A way counts if it keeps 1.4 at every minimum, though it may have less at a saddle. Splitting, or bonding to the film's O as a singlet, may be easier. A hop's barrier is r²SCAN's highest saddle over the start, with no zero-point energy or correction for images. Where it has several, those within 0.1 eV of that one were tested too, and some lower ones, as where its prefactor is large. Its rate adds the waiting time over any of them that lengthens the wait by a quarter or more in some method. An untested one may still be the slowest. A rate is along that one way, and counts no time in any minimum but the start. A hop's end may fall further. A single hop may be undone, so these aren't the activation energies of diffusion. Climbing-image nudged elastic bands (NEBs) ran towards the likeliest neighbouring minima. A saddle was sought at each hump, and any that converged was relaxed down both sides, until saddles, or NEBs with no hump, joined the two ends, or a few rounds had run. The lowest hops found are given, with each sort of end in turn. Rates are from harmonic transition-state theory with quantum modes and no thermal expansion, times Skodje and Truhlar's tunnelling factor for a parabolic barrier. A prefactor is one saddle's rate divided by exp(−barrier/kT), so it includes the zero-point energy, which the barrier leaves out. Every method's rate has r²SCAN's prefactor, in which any other mode within 15 cm⁻¹ of zero counts as 15. The modes are the whole cell's, at the lower cutoff. Structures and charges are r²SCAN's. A way that was still unjoined after a few rounds of NEBs was dropped, unless those put it under every joined hop, in which case more were run. In, Ga and Zn count as bonded to O, F or N within 2.65, 2.35 and 2.5 Å, and to Cl within 0.35 more. Two anions are bonded within 2.1 Å, or 2.3 with Cl. A metal's count of O leaves out an added O₂. Its bond to O is broken or made if it passes that length by 0.15 Å on both sides.", "film's_making": "The film is modelled by 8 cubic, periodic and stoichiometric cells of 168 atoms, with no surface and no hydrogen of their own. A learned potential cooled each from a melt, at 270 K/ps from 1,900 to 700 K, at no pressure. r²SCAN relaxed the cells to zero pressure, though a cube keeps a shear stress of about 1 GPa, and aged them: it put a vacancy (neutral, and +2) or a proton at each O, or a hydride beside each metal atom, relaxed, undid that and relaxed again, and kept any form that was over 0.04 eV lower with no O–O or metal–metal bond. A wider search can still find lower ones. A sputtered or ALD film isn't made so, and its structure may differ.", "known_errors": "At 14 sites of seven such defects in two compositions, r²SCAN's search was repeated with about twice the starts and paths. Two, of F and Cl in an O's place, found lower starts and hadn't ended. Of the others' 14 lowest barriers, eight stayed within 0.05 eV, and six fell, by 3 to 23%, so a lower hop is often missed. Converged again in cells four times as large, in r²SCAN at the lower cutoff, 13 barriers moved by 0.06 eV (root mean square; 4% of their mean), and one of them by about 20%. Another, which moves 26 atoms, didn't converge there. At the same structures, 94 r²SCAN barriers, none of them O₂'s, differed in VASP by 0.05 eV (root mean square; 4% of their mean), and the oxide ion's by 9%. Against the RPA at the same structures, 131 barriers of F, Cl, N₂ and the oxide ion differed by 8% in r²SCAN, 4% in HSE06, 5% in DD-PBE0 and 14% in HISS (root mean squares, over their mean of 1.3 eV). These defects' prefactors weren't tested, and nor was the harmonic approximation.", "lab_check": "We know of no measured barrier or rate that is surely this defect's, so these values are unchecked.", "cell": {"atoms": "In24 Ga24 Zn24 O96", "side_Å": 12.9, "film's_density_g/cm³": 5.75}, "site": "cell 7, site 122, an O that was chosen beside its cell's widest void", "charges": [{"charge": "0", "start": {"it_is": "a triplet O₂ molecule", "bonds": ["O–O at 1.208 Å"], "its_anions": [{"atom": "O", "its_metals_(and_how_many_O_each_has)": "none", "Bader_charge_e": -0.13, "spin": 0.86}, {"atom": "O", "its_metals_(and_how_many_O_each_has)": "none", "Bader_charge_e": 0.03, "spin": 0.99}]}, "other_charges'_lowest_forms,_with_electrons_at_the_conduction_edge": {"−1": {"away_Å": 0.4, "over_this_start,_with_that_move_but_no_barrier_eV": {"r²SCAN": -0.4, "HSE06": -0.6, "DD-PBE0": -1.02, "HISS": -1.08, "HSE06, relaxed": -0.64}}, "−2": {"away_Å": 3.4, "over_this_start,_with_that_move_but_no_barrier_eV": {"r²SCAN": -0.65, "HSE06": -1.01, "DD-PBE0": -1.81, "HISS": -1.78}}}, "search": "12 relaxations at neighbouring places, 6 NEBs and 9 saddles, some of which may be the same", "hops": [{"hop": "O₂ moves to another place", "its_move_Å": 3.58, "saddles_on_the_way": 2, "film's_change": {"furthest_move": "O by 3.78 Å", "move_over_0.5_Å": "3 O and 1 In", "bonds_broken": "2 In–O", "bonds_made": "1 In–O and 1 Zn–O"}, "saddle": {"its_unstable_mode_moves_most": "O", "bonds": ["O–O at 1.215 Å"], "its_anions": [{"atom": "O", "its_metals_(and_how_many_O_each_has)": "In at 2.58 Å (4 O)", "Bader_charge_e": -0.13, "spin": 0.83}, {"atom": "O", "its_metals_(and_how_many_O_each_has)": "none", "Bader_charge_e": 0.01, "spin": 0.99}], "moving_O's_metals": "In at 2.58 Å (4 O)", "atoms_within_3.5_Å_of_the_moving_O_xyz": "O 0.00 0.00 0.00; O -1.19 -0.24 -0.04; O -0.75 1.42 1.97; In 0.74 -1.30 -2.10; O -0.99 -0.25 -2.45; O 1.16 -2.47 -0.48; O -0.87 -1.85 1.89; Ga -0.72 2.66 0.52; O 1.78 0.60 -2.24; Ga -0.95 -0.27 2.77; O -1.66 2.39 -0.99; Ga 0.36 -2.93 1.11; O 1.05 3.20 0.38", "imaginary_wavenumber_cm⁻¹": 62}, "end": {"it_is": "a triplet O₂ molecule", "bonds": ["O–O at 1.220 Å"], "its_anions": [{"atom": "O", "its_metals_(and_how_many_O_each_has)": "none", "Bader_charge_e": 0.04, "spin": 1.01}, {"atom": "O", "its_metals_(and_how_many_O_each_has)": "Zn at 2.23 Å (5 O), Zn at 2.49 Å (4 O)", "Bader_charge_e": -0.18, "spin": 0.76}]}, "end_over_the_start_eV": {"r²SCAN": 0.39, "HSE06": 0.44, "DD-PBE0": 0.43, "HISS": 0.41, "HSE06, relaxed": 0.41}, "barrier_eV": {"r²SCAN": 0.84, "HSE06": 0.85, "DD-PBE0": 0.84, "HISS": 0.8, "HSE06, relaxed": 0.84}, "barrier's_range_across_methods": {"eV": 0.05, "percent_of_their_mean": 5}, "zero-point_change_eV": 0.02, "rates": {"100 °C": {"prefactor_THz": 0.45, "log10_of_the_rate_per_second": {"r²SCAN": 0.3, "HSE06": 0.2, "DD-PBE0": 0.4, "HISS": 0.8, "HSE06, relaxed": 0.3}, "range_in_decades": 0.6}, "250 °C": {"prefactor_THz": 0.5, "log10_of_the_rate_per_second": {"r²SCAN": 3.6, "HSE06": 3.5, "DD-PBE0": 3.6, "HISS": 3.9, "HSE06, relaxed": 3.6}, "range_in_decades": 0.4}, "400 °C": {"prefactor_THz": 0.51, "log10_of_the_rate_per_second": {"r²SCAN": 5.4, "HSE06": 5.3, "DD-PBE0": 5.4, "HISS": 5.7, "HSE06, relaxed": 5.4}, "range_in_decades": 0.3}}}], "barriers_of_the_other_hops_that_were_found,_in_r²SCAN_at_the_lower_cutoff_eV": [1.27], "notes": ["In r²SCAN, HSE06, DD-PBE0, HISS and relaxed HSE06, another charge's lowest form lies under the top of every hop that was found, so it may sooner change its charge in a film that has free electrons. Doing so in place may take more."]}], "note_on_the_runs": "A run of rough relaxations has up to four, with the time of all and the steps of the longest.", "run_times": ["rough r²SCAN relaxations of a search, in our DFT code, 3 runs (170 atoms): 990 to 1,102 s each on 8 vCPUs (AMD EPYC, Intel Xeon).", "rough r²SCAN bands, with their saddles and descents, in our DFT code, 6 runs (170 atoms): 748 to 15,407 s each on 8 vCPUs (AMD EPYC, Intel Xeon).", "r²SCAN saddle search and single point, in our DFT code (170 atoms): 631 s on 16 vCPUs (AMD EPYC).", "single points in HSE06, DD-PBE0, HISS, with the search for lower states, in our DFT code, 2 runs (170 atoms): 4,945 to 6,280 s each on 32 vCPUs (AMD EPYC).", "HSE06 saddle search and single point, in our DFT code (170 atoms): 2,338 s on 32 vCPUs (AMD EPYC).", "r²SCAN relaxation and single point, in our DFT code (170 atoms): 437 s on 16 vCPUs (AMD EPYC).", "HSE06 relaxation and single point, in our DFT code (170 atoms): 2,344 s on 32 vCPUs (AMD EPYC).", "the whole cell's rough r²SCAN force constants, by finite differences, in our DFT code (170 atoms): 16,735 s on 8 vCPUs (Intel Xeon).", "the whole cell's rough r²SCAN force constants, by finite differences, in our DFT code (170 atoms): 313 s on one H100."]}